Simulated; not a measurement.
{"material": "Pbam Bi₂Al₄O₉(001) on I4mm Pb₂ZrTiO₆(110) [perovskite (100)]", "family": "junctions of semiconductors and insulators", "design": {"substrate": "Pb2ZrTiO6", "film": "Bi2Al4O9", "fit": 1}, "method": "One abrupt interface between two stoichiometric slabs in vacuum, at 0 K, with the film strained to the substrate. Indices are on the axes of each space group's standard setting. Each crystal was relaxed beforehand in r²SCAN+rVV10 in VASP. The learned potential PET-MAD ranked its faces and endings, and with D3 chose the arrangement, and but for magnetic metals and some other magnets set the film's thinning and inner displacements and each slab's far face, which DFT holds as they are. r²SCAN+rVV10 in our DFT code (PAW, 480 eV, dipole correction) relaxed up to 6 Å on each side of the interface, and the same atoms of each slab alone, for up to three pairs of endings. The values are those of the pair with the highest work of separation less the cost of its two cuts, which is the potential's less what the bare slabs gain in DFT. Band edges are those of the unstrained bulk crystals in HSE06, plus any spin–orbit shift, lined up by the atoms' potentials in each slab's middle, and followed to the interface along any field there. The spin–orbit shifts of Pb₂ZrTiO₆ and Bi₂Al₄O₉ are HSE06's own, on that build. They're how far the whole zone's edges move, against the mean potential, when the coupling is turned on.", "check_against_measurements": {"summary": "The valence offsets were compared with published measurements on 103 pairs, whatever face was measured, and the conduction offsets on 40, many of them derived from measured gaps. They were 0.91 and 0.93 eV off (root mean square). Half of the valence offsets were within 0.38 eV, but 19 missed by over 1 eV, and the worst by 3.9 eV. Sorted afterwards, those with a face that is said to be made neutral by a partly filled plane, or with a warning of a field, did no better than predicting no change, and those with a gap of over 6 eV were about 1.2 eV off. The work and the dipole are unchecked. About a fifth of the library was added after this comparison: most of its magnets, ordered alloys and semimetals, every crystal of over 24 atoms, and those with Pr, Nd or a noble gas.", "properties": {"valence offset": {"bar": "missed, with a mean error in a change of 0.92 eV, against a bar of 0.35 and 1.76 for predicting no change", "least_change_taken_as_resolved": "0.95 eV"}, "conduction offset": {"bar": "missed, with a mean error in a change of 0.70 eV, against a bar of 0.35 and 1.42 for predicting no change", "least_change_taken_as_resolved": "0.95 eV"}}}, "known_limit": "Our DFT code often warns that a k-mesh, which is shifted off Γ, lacks the crystal's symmetry. For 107 bulk crystals with that warning, the HSE06 gaps were within 0.1 eV of VASP's. Its effect on the slabs is untested.", "warnings": ["Pb₂ZrTiO₆ is a small ordered cell, which stands for a crystal whose mixed atoms are usually disordered. Its gap and band edges may differ from a random one's by a few tenths of an eV.", "Only those faces of Bi₂Al₄O₉ that have small cells were tried, so it may have one of lower energy.", "Nothing tests how far the two crystals would react in time, or whether this interface could be grown. Other faces, endings or oxygen contents can give very different values."], "caution": "Some of these results are doubtful; see the notes after them.", "substrate": {"formula": "Pb2ZrTiO6", "space_group": "I4mm", "lattice_lengths_A": [5.683, 5.683, 8.287], "face": "(110)", "cells_in_the_ending": 1, "outer_planes_before_relaxing": "ZrTiO₄, Pb₂O₂ at 2.0 Å", "on_the_relaxed_bare_face": "each element's outermost atom lies at a depth of 0.0 Å for O, 0.3 Å for Zr, 0.3 Å for Ti and 1.6 Å for Pb", "hse06_gap_eV": 3.11, "r2scan_rvv10_gap_without_spin_orbit_coupling_eV": 2.58, "spin_orbit_coupling_included": true, "bare_ionisation_energy_eV": 6.21, "bare_electron_affinity_eV": 3.09}, "film": {"formula": "Bi2Al4O9", "space_group": "Pbam", "lattice_lengths_A": [7.695, 8.102, 5.677], "face": "(001)", "cells_in_the_ending": 1, "outer_planes_before_relaxing": "Bi₂O₂, Al₂O₄ at 1.4 Å, Al₄O₆ at 2.8 Å (the cut goes through a plane of Bi₄O₄, and leaves it partly filled, with Bi₂O₂)", "on_the_relaxed_bare_face": "each element's outermost atom lies at a depth of 0.0 Å for O, 0.0 Å for Bi and 1.5 Å for Al", "note": "The lattice lengths are the unstrained crystal's, and the bare levels the strained film's.", "hse06_gap_eV": 3.81, "r2scan_rvv10_gap_without_spin_orbit_coupling_eV": 3.17, "spin_orbit_coupling_included": true, "bare_ionisation_energy_eV": 6.19, "bare_electron_affinity_eV": 2.38}, "fit": "1 cell of Bi₂Al₄O₉(001) on 2 of Pb₂ZrTiO₆(110), with [100] along [1-10], in 66.6 Å² and 220 atoms; the film is strained by +4.4% and +2.3% in the plane and −1.4% along its normal", "values": {"valence_offset_eV": -0.05, "conduction_offset_eV": 0.65, "work_of_separation_J_per_m2": 1.01, "shortest_distance_across_A": 2.11, "interface_dipole_eV": -0.06, "alignment": "between types I and II, as the two valence edges are nearly level"}, "standard_errors": {}, "definitions": {"valence_offset_eV": "The film's valence edge less the substrate's.", "conduction_offset_eV": "The film's conduction edge less the substrate's.", "work_of_separation_J_per_m2": "The energy to part the interface into two relaxed slabs, with the film still strained.", "shortest_distance_across_A": "The shortest distance between an atom of the substrate and one of the film.", "interface_dipole_eV": "How far joining raises the film's levels against the substrate's, from where a common vacuum level puts them."}, "search": ["the learned potential PET-MAD, with D3's dispersion, relaxed 32 placings of 2 pairs of endings, and has a work of separation of 1.02 J/m² for this one", "Pb₂ZrTiO₆ ends, before relaxing and in one cell of its face, in ZrTiO₄, Pb₂O₂ at 2.0 Å", "Bi₂Al₄O₉ ends, before relaxing and in one cell of its face, in Bi₂O₂, Al₂O₄ at 1.4 Å, Al₄O₆ at 2.8 Å (the cut goes through a plane of Bi₄O₄, and leaves it partly filled, with Bi₂O₂)", "Pb₂ZrTiO₆'s indices are on its ordered cell's axes, and its (110) is the (100) face of its parent perovskite"], "other_endings": ["in the same DFT with Pb₂ZrTiO₆ ending in Pb₂O₂, ZrTiO₄ at 2.1 Å, which ranks 0.58 J/m² behind: valence offset −0.30 eV, conduction offset +0.40 eV, dipole +0.30 eV and work of separation 0.47 J/m², with a bare ionisation energy of 5.60 eV for Pb₂ZrTiO₆ and O–Pb nearest across (its joined cell's furthest atom, of Pb, moved 0.56 Å)"], "bonding": "shortest distance across 2.11 Å (O–Zr, the film's atom first); contacts within 1.17 times their covalent radii and 0.7 Å of both atoms' shortest: O–Zr 3.0 per nm² at 2.11–2.13 Å, Bi–O 3.0 per nm² at 2.34–2.35 Å", "structure": {"cell_A": [[5.595, 5.769, 0.0], [-5.949, 5.769, 0.0], [0.0, 0.0, 56.0]], "symbols": "O Pb Pb O Zr Ti O O O O O Pb Pb O Zr Ti O O O O O Pb Pb O Zr Ti O O O O O Pb Pb O Zr Ti O O O O O Pb Pb O Zr Ti O O O O O Pb Pb O Zr Ti O O O O O Pb Pb O Zr Ti O O O O O Pb Pb O Zr Ti O O O O O Pb Pb O Zr Ti O O O O O Pb Pb O Zr Ti O O O O Bi Bi O O O O O O Al Al Al Al Al Al O O O O O O Al Al O O O O Bi Bi Bi Bi O O O O O O O O Al Al Al Al Al Al O O O O O O Al Al O O O O Bi Bi Bi Bi O O O O O O O O Al Al Al Al Al Al O O O O O O Al Al O O O O Bi Bi Bi Bi O O O O O O O O Al Al Al Al Al Al O O O O O O Al Al O O O O Bi Bi O O", "substrate_atoms": 100, "positions_from_the_learned_potential_A": [[-1.15, 7.33, 6.71], [-1.85, 9.63, 6.81], [1.29, 1.42, 6.74], [1.71, 3.7, 6.84], [-1.45, 6.9, 8.71], [1.47, 4.09, 8.67], [-2.52, 8.63, 8.76], [-0.03, 5.16, 8.6], [2.82, 5.53, 8.63], [0.63, 2.26, 8.81], [1.75, 3.92, 10.68], [-4.52, 7.1, 10.82], [-1.76, 9.86, 10.77], [-1.23, 6.88, 10.8], [1.51, 4.14, 12.75], [-1.45, 7.01, 12.75], [0.11, 5.5, 12.75], [-2.77, 8.28, 12.75], [0.28, 2.45, 12.75], [3.16, 5.42, 12.75], [-1.26, 6.82, 14.71], [-1.7, 10.05, 14.76], [-4.5, 7.16, 14.76], [1.72, 3.93, 14.82], [-1.47, 7.02, 16.77], [1.52, 4.12, 16.77], [-2.87, 8.38, 16.77], [0.2, 5.4, 16.77], [3.07, 5.33, 16.77], [0.36, 2.53, 16.77], [1.72, 3.93, 18.72], [-4.5, 7.16, 18.78], [-1.7, 10.05, 18.78], [-1.26, 6.82, 18.84], [1.57, 4.14, 20.76], [-1.45, 7.06, 20.83], [0.07, 5.42, 20.84], [-2.8, 8.26, 20.78], [0.3, 2.43, 20.75], [3.15, 5.46, 20.76], [-1.36, 6.8, 22.8], [-1.48, 10.06, 23.19], [-4.56, 6.98, 22.57], [1.52, 3.88, 22.82], [-1.55, 7.02, 24.89], [1.58, 3.94, 24.59], [-2.87, 8.53, 24.85], [0.23, 5.48, 24.87], [2.95, 5.44, 24.63], [0.3, 2.68, 25.0], [-0.97, 1.56, 6.71], [-1.67, 3.86, 6.81], [1.12, 7.19, 6.74], [1.54, 9.47, 6.84], [4.32, 6.9, 8.71], [1.3, 9.86, 8.67], [-2.34, 2.86, 8.76], [-0.21, 10.93, 8.6], [-2.96, 5.53, 8.63], [0.45, 8.03, 8.81], [-4.03, 3.92, 10.68], [1.26, 7.1, 10.82], [-1.59, 4.09, 10.77], [-1.05, 1.11, 10.8], [1.33, 9.91, 12.75], [4.32, 7.01, 12.75], [-0.07, 11.27, 12.75], [3.0, 8.28, 12.75], [0.1, 8.22, 12.75], [-2.62, 5.42, 12.75], [4.51, 6.82, 14.71], [-1.53, 4.28, 14.76], [1.27, 7.16, 14.76], [1.54, 9.7, 14.82], [4.31, 7.02, 16.77], [1.34, 9.89, 16.77], [2.9, 8.38, 16.77], [0.03, 11.17, 16.77], [-2.7, 5.33, 16.77], [0.18, 8.3, 16.77], [1.54, 9.7, 18.72], [1.27, 7.16, 18.78], [-1.53, 4.28, 18.78], [4.51, 6.82, 18.84], [1.34, 9.84, 20.77], [4.28, 7.01, 20.83], [-5.59, 5.52, 20.83], [-2.57, 2.55, 20.8], [0.06, 8.23, 20.73], [-2.61, 5.4, 20.76], [-1.02, 1.13, 22.82], [-1.34, 4.39, 22.62], [1.38, 6.97, 23.3], [-4.07, 4.13, 22.85], [-1.25, 1.38, 24.94], [-4.08, 4.12, 24.63], [2.8, 8.41, 24.81], [-0.08, 11.11, 24.92], [-2.84, 5.43, 24.94], [0.1, 8.41, 24.73], [-4.01, 7.62, 49.17], [-2.38, 3.36, 49.18], [-2.48, 6.24, 49.27], [-0.96, 1.88, 49.29], [-1.08, 4.56, 47.88], [-2.65, 8.57, 47.93], [-5.18, 6.29, 47.86], [2.34, 7.7, 47.95], [-1.63, 6.3, 47.74], [-1.0, 1.02, 47.74], [-0.3, 3.89, 46.39], [3.12, 3.87, 46.53], [1.26, 7.87, 46.56], [-4.48, 5.53, 46.4], [1.41, 4.01, 46.16], [1.06, 9.58, 46.2], [-2.85, 6.25, 46.4], [-0.35, 7.01, 46.66], [3.95, 5.49, 46.64], [-0.94, 2.23, 46.4], [-1.59, 6.76, 45.13], [4.16, 6.73, 45.13], [-2.08, 8.67, 45.18], [-1.02, 4.83, 45.07], [2.23, 7.16, 45.19], [-5.44, 6.23, 45.06], [1.4, 1.83, 43.69], [1.35, 5.9, 43.69], [-0.83, 9.59, 43.69], [-2.37, 3.9, 43.69], [-2.77, 6.33, 43.69], [-0.43, 7.15, 43.69], [3.81, 5.56, 43.69], [-1.05, 2.17, 43.7], [-1.04, 4.82, 42.28], [-2.14, 8.67, 42.27], [-5.43, 6.25, 42.28], [2.24, 7.23, 42.27], [-1.6, 6.74, 42.23], [4.18, 6.75, 42.24], [-0.38, 3.89, 40.89], [3.14, 3.84, 40.89], [1.29, 7.88, 40.9], [-4.48, 5.62, 40.89], [1.38, 3.86, 40.89], [1.2, 9.63, 40.89], [-2.87, 6.42, 40.9], [-0.32, 7.08, 40.89], [3.89, 5.46, 40.9], [-1.14, 2.26, 40.9], [-1.6, 6.74, 39.55], [4.18, 6.74, 39.55], [-2.14, 8.67, 39.51], [-1.04, 4.82, 39.51], [2.24, 7.23, 39.52], [-5.43, 6.26, 39.51], [1.4, 1.83, 38.09], [1.35, 5.9, 38.1], [-0.83, 9.59, 38.09], [-2.37, 3.9, 38.09], [-2.77, 6.33, 38.09], [-0.43, 7.15, 38.1], [3.81, 5.56, 38.1], [-1.05, 2.17, 38.1], [-1.04, 4.82, 36.68], [-2.14, 8.67, 36.68], [-5.43, 6.25, 36.68], [2.24, 7.23, 36.67], [-1.6, 6.74, 36.63], [4.18, 6.75, 36.64], [-0.38, 3.89, 35.3], [3.14, 3.84, 35.29], [1.29, 7.88, 35.3], [-4.48, 5.62, 35.3], [1.38, 3.86, 35.29], [1.2, 9.63, 35.3], [-2.87, 6.42, 35.3], [-0.32, 7.08, 35.29], [3.89, 5.46, 35.3], [-1.14, 2.26, 35.3], [-1.6, 6.74, 33.95], [4.18, 6.74, 33.95], [-2.14, 8.67, 33.91], [-1.04, 4.82, 33.91], [2.24, 7.23, 33.92], [-5.43, 6.26, 33.91], [1.38, 1.88, 32.49], [1.37, 5.82, 32.56], [-0.76, 9.58, 32.55], [-2.43, 3.91, 32.51], [-2.79, 6.34, 32.49], [-0.42, 7.13, 32.49], [3.83, 5.55, 32.48], [-1.04, 2.16, 32.49], [-1.15, 4.85, 31.03], [-2.09, 8.72, 31.11], [0.51, 0.58, 30.97], [2.21, 7.15, 31.11], [-1.6, 6.71, 31.08], [4.21, 6.75, 31.07], [-0.32, 3.87, 29.77], [3.04, 3.95, 29.87], [1.19, 7.98, 29.9], [-4.4, 5.51, 29.75], [1.36, 3.91, 30.29], [1.27, 9.65, 30.41], [-2.87, 6.46, 29.67], [-0.42, 7.23, 29.69], [3.75, 5.59, 29.62], [-1.18, 2.3, 29.72], [-1.82, 7.33, 28.54], [3.6, 7.05, 28.54], [-2.43, 8.96, 28.35], [-0.47, 4.51, 28.17], [1.93, 7.53, 28.36], [-4.96, 5.37, 28.12], [0.73, 5.81, 27.17], [-0.85, 10.31, 27.02], [-1.08, 6.97, 26.97], [4.19, 6.55, 26.96]], "relaxed_positions_A": [[-1.15, 7.33, 6.71], [-1.85, 9.63, 6.81], [1.29, 1.42, 6.74], [1.71, 3.7, 6.84], [-1.45, 6.9, 8.71], [1.47, 4.09, 8.67], [-2.52, 8.63, 8.76], [-0.03, 5.16, 8.6], [2.82, 5.53, 8.63], [0.63, 2.26, 8.81], [1.75, 3.92, 10.68], [-4.52, 7.1, 10.82], [-1.76, 9.86, 10.77], [-1.23, 6.88, 10.8], [1.51, 4.14, 12.75], [-1.45, 7.01, 12.75], [0.11, 5.5, 12.75], [-2.77, 8.28, 12.75], [0.28, 2.45, 12.75], [3.16, 5.42, 12.75], [-1.26, 6.82, 14.71], [-1.7, 10.05, 14.76], [-4.5, 7.16, 14.76], [1.72, 3.93, 14.82], [-1.47, 7.02, 16.77], [1.52, 4.12, 16.77], [-2.87, 8.38, 16.77], [0.2, 5.4, 16.77], [3.07, 5.33, 16.77], [0.36, 2.53, 16.77], [1.72, 3.93, 18.72], [-4.5, 7.16, 18.78], [-1.7, 10.05, 18.78], [-1.26, 6.82, 18.84], [1.56, 4.15, 20.75], [-1.44, 7.05, 20.82], [0.07, 5.43, 20.83], [-2.81, 8.25, 20.79], [0.29, 2.45, 20.76], [3.16, 5.45, 20.78], [-1.32, 6.8, 22.8], [-1.48, 10.1, 23.13], [-4.52, 7.0, 22.57], [1.54, 3.88, 22.82], [-1.53, 7.04, 24.88], [1.6, 3.96, 24.6], [-2.86, 8.54, 24.85], [0.25, 5.48, 24.89], [2.96, 5.45, 24.62], [0.3, 2.69, 24.98], [-0.97, 1.56, 6.71], [-1.67, 3.86, 6.81], [1.12, 7.19, 6.74], [1.54, 9.47, 6.84], [4.32, 6.9, 8.71], [1.3, 9.86, 8.67], [-2.34, 2.86, 8.76], [-0.21, 10.93, 8.6], [-2.96, 5.53, 8.63], [0.45, 8.03, 8.81], [-4.03, 3.92, 10.68], [1.26, 7.1, 10.82], [-1.59, 4.09, 10.77], [-1.05, 1.11, 10.8], [1.33, 9.91, 12.75], [4.32, 7.01, 12.75], [-0.07, 11.27, 12.75], [3.0, 8.28, 12.75], [0.1, 8.22, 12.75], [-2.62, 5.42, 12.75], [4.51, 6.82, 14.71], [-1.53, 4.28, 14.76], [1.27, 7.16, 14.76], [1.54, 9.7, 14.82], [4.31, 7.02, 16.77], [1.34, 9.89, 16.77], [2.9, 8.38, 16.77], [0.03, 11.17, 16.77], [-2.7, 5.33, 16.77], [0.18, 8.3, 16.77], [1.54, 9.7, 18.72], [1.27, 7.16, 18.78], [-1.53, 4.28, 18.78], [4.51, 6.82, 18.84], [1.34, 9.84, 20.76], [4.3, 7.01, 20.82], [-5.59, 5.53, 20.83], [-2.56, 2.55, 20.81], [0.06, 8.24, 20.73], [-2.61, 5.41, 20.78], [-1.01, 1.11, 22.82], [-1.35, 4.38, 22.65], [1.37, 6.99, 23.27], [-4.09, 4.12, 22.85], [-1.24, 1.38, 24.93], [-4.07, 4.12, 24.64], [2.81, 8.42, 24.79], [-0.07, 11.1, 24.94], [-2.82, 5.44, 24.88], [0.11, 8.42, 24.74], [-4.03, 7.61, 49.15], [-2.4, 3.36, 49.16], [-2.51, 6.24, 49.25], [-0.98, 1.88, 49.27], [-1.11, 4.56, 47.86], [-2.67, 8.57, 47.91], [-5.21, 6.29, 47.85], [2.31, 7.69, 47.93], [-1.66, 6.3, 47.72], [-1.02, 1.02, 47.72], [-0.33, 3.89, 46.38], [3.09, 3.87, 46.51], [1.23, 7.87, 46.54], [-4.5, 5.53, 46.38], [1.38, 4.01, 46.14], [1.04, 9.58, 46.18], [-2.87, 6.25, 46.38], [-0.38, 7.01, 46.64], [3.93, 5.49, 46.62], [-0.97, 2.23, 46.38], [-1.61, 6.76, 45.11], [4.14, 6.73, 45.11], [-2.1, 8.67, 45.16], [-1.05, 4.83, 45.05], [2.21, 7.16, 45.18], [-5.46, 6.22, 45.05], [1.38, 1.83, 43.68], [1.33, 5.89, 43.68], [-0.85, 9.59, 43.67], [-2.39, 3.9, 43.68], [-2.79, 6.33, 43.67], [-0.46, 7.15, 43.68], [3.78, 5.55, 43.68], [-1.08, 2.16, 43.68], [-1.07, 4.82, 42.26], [-2.17, 8.67, 42.26], [-5.45, 6.25, 42.26], [2.22, 7.23, 42.26], [-1.62, 6.74, 42.22], [4.15, 6.74, 42.22], [-0.41, 3.88, 40.88], [3.11, 3.83, 40.88], [1.26, 7.87, 40.88], [-4.5, 5.61, 40.88], [1.35, 3.86, 40.87], [1.18, 9.63, 40.88], [-2.9, 6.42, 40.88], [-0.35, 7.08, 40.87], [3.86, 5.46, 40.88], [-1.16, 2.26, 40.88], [-1.63, 6.74, 39.53], [4.15, 6.74, 39.53], [-2.17, 8.67, 39.49], [-1.07, 4.81, 39.49], [2.22, 7.23, 39.5], [-5.45, 6.25, 39.49], [1.38, 1.83, 38.08], [1.33, 5.89, 38.08], [-0.85, 9.59, 38.08], [-2.39, 3.9, 38.08], [-2.79, 6.33, 38.07], [-0.46, 7.15, 38.08], [3.78, 5.55, 38.08], [-1.08, 2.16, 38.08], [-1.07, 4.82, 36.66], [-2.17, 8.67, 36.66], [-5.45, 6.25, 36.66], [2.22, 7.23, 36.66], [-1.62, 6.74, 36.62], [4.15, 6.74, 36.62], [-0.41, 3.88, 35.28], [3.11, 3.83, 35.28], [1.26, 7.87, 35.28], [-4.5, 5.61, 35.28], [1.35, 3.86, 35.27], [1.18, 9.63, 35.28], [-2.9, 6.42, 35.28], [-0.35, 7.08, 35.27], [3.86, 5.46, 35.28], [-1.16, 2.26, 35.28], [-1.63, 6.74, 33.94], [4.15, 6.74, 33.94], [-2.17, 8.67, 33.9], [-1.07, 4.81, 33.89], [2.22, 7.23, 33.9], [-5.45, 6.25, 33.9], [1.35, 1.87, 32.47], [1.34, 5.82, 32.54], [-0.79, 9.57, 32.53], [-2.45, 3.9, 32.5], [-2.82, 6.33, 32.48], [-0.44, 7.13, 32.47], [3.8, 5.55, 32.46], [-1.06, 2.17, 32.47], [-1.18, 4.84, 31.02], [-2.12, 8.72, 31.09], [0.48, 0.58, 30.95], [2.18, 7.14, 31.1], [-1.63, 6.71, 31.07], [4.18, 6.75, 31.05], [-0.36, 3.87, 29.76], [3.01, 3.94, 29.84], [1.17, 7.98, 29.89], [-4.43, 5.5, 29.73], [1.32, 3.91, 30.26], [1.23, 9.64, 30.4], [-2.9, 6.46, 29.66], [-0.45, 7.23, 29.69], [3.72, 5.58, 29.61], [-1.21, 2.3, 29.7], [-1.84, 7.33, 28.53], [3.57, 7.04, 28.52], [-2.47, 8.95, 28.33], [-0.55, 4.52, 28.16], [1.9, 7.53, 28.34], [-4.98, 5.38, 28.09], [0.7, 5.77, 27.18], [-0.87, 10.31, 26.99], [-1.08, 6.97, 26.96], [4.17, 6.55, 26.95]], "largest_force_eV_per_A": 0.077}, "notes_on_the_results": {"warnings": ["Bi₂Al₄O₉'s bare levels, and so the dipole, are those of its partly filled plane, and may be far from a real surface's. So may the line-up, where the crystals hardly bond.", "The comparison with measurements had no search of the whole zone, and took every spin–orbit shift from r²SCAN, so it doesn't test how the edges of Pb₂ZrTiO₆ and Bi₂Al₄O₉ are found here."]}, "run_times": ["structure search with the learned potential PET-MAD and D3 (220 atoms): 1,372 s on 16 vCPUs (AMD EPYC).", "r²SCAN+rVV10 potentials and edges of a bulk crystal in our DFT code, 2 runs (10 to 30 atoms): 7 s each on 16 vCPUs (AMD EPYC).", "HSE06 band edges of a bulk crystal in our DFT code (10 atoms): 39 s on 16 vCPUs (Intel Xeon).", "HSE06 band edges of a bulk crystal in our DFT code (30 atoms): 16 s on 60 vCPUs (AMD EPYC).", "r²SCAN+rVV10 relaxation of a slab in our DFT code, 5 runs (100 to 220 atoms): 45 to 816 s each on 16 vCPUs (AMD EPYC, Intel Xeon).", "r²SCAN+rVV10 single point of a slab in our DFT code, 2 runs (220 atoms): 168 to 506 s each on 60 vCPUs (AMD EPYC, Intel Xeon).", "r²SCAN+rVV10 single point of a slab in our DFT code, 3 runs (100 to 120 atoms): 71 to 125 s each on 16 vCPUs (AMD EPYC).", "HSE06 band edges of Pb₂ZrTiO₆, at listed points and over the zone, in our DFT code (10 atoms): 21 s on 16 vCPUs (AMD EPYC).", "HSE06 band edges of Pb₂ZrTiO₆ over the zone, without and with spin–orbit coupling, each started from r²SCAN, in our DFT code (10 atoms): 351 s on 16 vCPUs (Intel Xeon).", "HSE06 band edges of Bi₂Al₄O₉, at listed points and over the zone, in our DFT code (30 atoms): 19 s on 16 vCPUs (AMD EPYC).", "HSE06 band edges of Bi₂Al₄O₉ over the zone, without and with spin–orbit coupling, each started from r²SCAN, in our DFT code (30 atoms): 317 s on 16 vCPUs (Intel Xeon)."]}